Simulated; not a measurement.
{"subject": "Diffusion of H as an interstitial along the coincidence interface of Si-terminated CoSi2(111) with Ta-terminated WC-type TaN(0001)", "series": ["Interstitials diffusing along the coincidence interface of Si-terminated CoSi2(111) with Ta-terminated WC-type TaN(0001), in which the moving element changes", "Diffusion of H as an interstitial along interfaces of CoSi2 (fluorite), in which the liner or cap changes"], "method": "Plane-wave PAW r²SCAN, at a cutoff of 510 eV, with no spin–orbit coupling, zero-point energy, tunnelling or entropy. The periodic cell has 189 sites and one defect, 9.9 Å from its images. Its size is fixed, as are the atoms at its second interface, 15.5 Å away through the CoSi2 and 11.0 Å on the other side. The perfect crystal's cell has 96 sites, and meshes that are about as dense. A learned potential proposed the defect's forms and the hops between them, some of several atoms at once, from 4.5 Å into the CoSi2, where heights are negative, to 1.0 Å beyond the interface. The guest wasn't tried on the sites of the TaN or inside that, where it may lie lower. An optimiser of ours then relaxed on r²SCAN's forces the forms that might be lowest, and the forms and saddles of the lowest routes, aiming at 0.03 eV/Å, on 4 k-points and with a Gaussian smearing of 0.25 eV. Those runs had no spin. Hops in which atoms pass from site to site in a ring round the cell, or that take an antisite about half its width from the rest of the defect, were left out. Each relaxed hop was traced from end to end, in steps that move no atom by more than about 0.7 Å, so a short one may have no points but its ends and its top. No frequencies were calculated. Each energy is a single point on 24 k-points, with a search for lower electronic states, extrapolated from a smearing of 0.15 eV. There the program solves a few k-points and interpolates to the rest, and the search's trials take a coarser mesh. The other methods are such single points on r²SCAN's deciding structures, on 24 k-points, scaled to their own volume of CoSi2: PBEsol (480 eV, lengths × 0.9993) and RPBE (480 eV, lengths × 1.0144). Lengths, charges and moments are r²SCAN's. A route is a chain of hops that carries H on without end, at least partly along the named direction, and its migration barrier is its highest point over that defect's lowest form. Each migration barrier counts from the lowest state in its own cell, so where the interface binds the mover it can have a higher one than the crystal and still carry more.", "known_errors": "In random cases without a gap, a second search, twice as hard and on another potential, changed the easiest direction's value by 0.03 eV on average (2% of the mean value), and by over 0.1 eV in 4 of 32, and the other direction's by 0.02 eV on average (1% of the mean value), and by over 0.1 eV in 3 of 32. In tests, mostly of metals' grain boundaries, a new search in a cell of about twice the area changed the easiest direction's value by 0.15 eV on average (8% of the mean value), and by over 0.1 eV in 7 of 12, and the other direction's by 0.13 eV on average (6% of the mean value), and by over 0.1 eV in 3 of 11. One ordered boundary or interface at 0 K isn't a real one, which is more disordered and has many routes. ", "lab_check": "This sort missed its lab check, of activation energies along wires' interfaces. Differences between liners or caps were off by 0.39 eV, or 128% of their measured size. Real liners and caps are often amorphous, and ours are crystals.", "clean_interface": {"method": "r²SCAN", "surface_cells_of_wire_and_partner": [7, 12], "angle_between_their_shortest_lattice_vectors_deg": 10.9, "wire_strain_percent": 0, "partner_principal_strains_percent": [-2.2, -2.2], "wire_thickness_A": 15.5, "partner_thickness_A": 11.0, "wire_atoms_in_a_full_layer": 21, "wire_atoms_added_at_the_interface": 0, "wires_outer_layers": [{"atoms": 21, "spacing_from_the_partners_first_layer_A": 2.78}], "pairs_across_the_interface": {"Co-N": {"shortest_A": 3.96}, "Co-Ta": {"shortest_A": 2.75, "within_3.55_A": {"pairs_per_nm2": 21.0, "mean_A": 3.06}}, "Si-N": {"shortest_A": 3.57}, "Si-Ta": {"shortest_A": 2.42, "within_3.37_A": {"pairs_per_nm2": 25.7, "mean_A": 2.79}}}, "a_layer_of_the_wire": "It has 3 planes, over which its values are means. The outermost plane is 2.15 Å from the partner's first layer.", "work_of_separation_J_m2": 3.88, "work_of_parting_one_layer_within_the_wire_J_m2": 2.96, "found_by": "learned potentials' searches over translations and the number of the wire's formula units, with the lowest forms relaxed in r²SCAN. The orientation and termination were chosen, and the interface was kept sharp."}, "in_the_perfect_crystal": [{"defect": "H as an interstitial", "searched": {"PET-MAD": {"starts": 19, "forms": 1, "paths": 6}, "r²SCAN": {"forms": 1, "paths": 1, "further_tops_looked_at": 1}}, "forms": [{"form": "A", "H": {"neighbours_A": {"Co": [1.45], "Si": [1.99, 1.99, 2.0, 2.0]}, "next_atom_beyond_those_A": 2.88, "Voronoi_volume_A3": 8.7, "Bader_charge_e": -0.3}, "over_the_lowest_form_eV": {"r²SCAN": 0.0}}], "main_hops": [{"hop": 1, "between_forms": ["A", "A"], "atoms_that_move_A": [["H", 2.69]], "H_at_the_top": {"neighbours_A": {"Si": [1.63, 1.63], "Co": [1.69, 1.83]}, "next_atom_beyond_those_A": 2.85, "Voronoi_volume_A3": 9.1, "Bader_charge_e": -0.67}, "top_over_its_two_ends_eV": {"r²SCAN": [0.2, 0.2]}, "top_over_the_lowest_form_eV": {"r²SCAN": 0.2}}], "lowest_route_in_any_direction": {"hops_in_a_repeat": 2, "repeat_A": 3.76, "highest_hop": 1, "migration_barrier_eV": {"r²SCAN": 0.2, "PBEsol": 0.3, "RPBE": 0.21}}}], "at_the_interface": [{"defect": "H as an interstitial", "searched": {"PET-MAD": {"starts": 207, "forms": 85, "paths": 227}, "r²SCAN": {"forms": 10, "paths": 7, "further_tops_looked_at": 9}}, "forms": [{"form": "A", "H": {"height_A": 0.2, "neighbours_A": {"Ta": [1.9, 1.91, 1.93]}, "next_atom_beyond_those_A": 2.45, "Voronoi_volume_A3": 10.0, "Bader_charge_e": -0.51}, "over_the_lowest_form_eV": {"r²SCAN": 0.0}}, {"form": "B", "H": {"height_A": 0.24, "neighbours_A": {"Ta": [1.88, 1.89, 1.9]}, "next_atom_beyond_those_A": 2.28, "Voronoi_volume_A3": 9.5, "Bader_charge_e": -0.59}, "over_the_lowest_form_eV": {"r²SCAN": 0.15}}, {"form": "C", "H": {"height_A": 0.12, "neighbours_A": {"Co": [1.76], "Ta": [1.92, 1.96, 1.96]}, "next_atom_beyond_those_A": 2.45, "Voronoi_volume_A3": 9.7, "Bader_charge_e": -0.58}, "over_the_lowest_form_eV": {"r²SCAN": 0.22}}, {"form": "D", "H": {"height_A": 0.29, "neighbours_A": {"Ta": [1.87, 1.89, 1.89]}, "next_atom_beyond_those_A": 2.19, "Voronoi_volume_A3": 9.6, "Bader_charge_e": -0.59}, "over_the_lowest_form_eV": {"r²SCAN": 0.28}}, {"form": "E", "H": {"height_A": -0.54, "neighbours_A": {"Co": [1.6]}, "next_atom_beyond_those_A": 1.94, "Voronoi_volume_A3": 8.9, "Bader_charge_e": -0.4}, "over_the_lowest_form_eV": {"r²SCAN": 0.83}}, {"form": "F", "H": {"height_A": 0.18, "neighbours_A": {"Ta": [1.87, 1.91, 1.96], "Si": [2.1]}, "next_atom_beyond_those_A": 2.43, "Voronoi_volume_A3": 9.7, "Bader_charge_e": -0.51}, "atoms_between_sites": ["Co", "H", "Si"], "host_atoms_well_off_their_sites": 2, "over_the_lowest_form_eV": {"r²SCAN": 0.85}}], "main_hops": [{"hop": 1, "between_forms": ["E", "D"], "atoms_that_move_A": [["H", 1.07]], "H_at_the_top": {"height_A": -0.39, "neighbours_A": {"Co": [1.78], "Ta": [1.92], "Si": [2.02, 2.02]}, "next_atom_beyond_those_A": 2.27, "Voronoi_volume_A3": 9.0, "Bader_charge_e": -0.42}, "top_over_its_two_ends_eV": {"r²SCAN": [0.01, 0.56]}, "top_over_the_lowest_form_eV": {"r²SCAN": 0.84}}, {"hop": 2, "between_forms": ["F", "C"], "atoms_that_move_A": [["H", 1.78]], "H_at_the_top": {"height_A": 0.18, "neighbours_A": {"Ta": [1.87, 1.91, 1.96], "Si": [2.1]}, "next_atom_beyond_those_A": 2.43, "Voronoi_volume_A3": 9.7, "Bader_charge_e": -0.51}, "top": "Its higher end, as no barrier was found between the two.", "top_over_its_two_ends_eV": {"r²SCAN": [0.0, 0.63]}, "top_over_the_lowest_form_eV": {"r²SCAN": 0.85}}, {"hop": 3, "between_forms": ["F", "B"], "atoms_that_move_A": [["H", 1.49]], "H_at_the_top": {"height_A": 0.18, "neighbours_A": {"Ta": [1.87, 1.9, 1.99], "Si": [2.05]}, "next_atom_beyond_those_A": 2.43, "Voronoi_volume_A3": 9.6, "Bader_charge_e": -0.51}, "top_over_its_two_ends_eV": {"r²SCAN": [0.05, 0.75]}, "top_over_the_lowest_form_eV": {"r²SCAN": 0.9}}, {"hop": 4, "between_forms": ["B", "E"], "atoms_that_move_A": [["H", 2.46]], "H_at_the_top": {"height_A": -0.57, "neighbours_A": {"Co": [1.5], "Si": [1.7], "Ta": [1.84]}, "next_atom_beyond_those_A": 2.45, "Voronoi_volume_A3": 9.3, "Bader_charge_e": -0.53}, "top_over_its_two_ends_eV": {"r²SCAN": [0.95, 0.27]}, "top_over_the_lowest_form_eV": {"r²SCAN": 1.1}}], "lowest_route_along_[-101]": {"hops_in_a_repeat": 7, "repeat_A": {"[-101]": 7.52, "[1-21]": 6.51}, "highest_hop": 4, "migration_barrier_eV": {"r²SCAN": 1.1, "PBEsol": 1.06, "RPBE": 1.08}}, "lowest_route_along_[1-21]": {"hops_in_a_repeat": 7, "repeat_A": {"[-101]": 7.52, "[1-21]": 6.51}, "highest_hop": 4, "migration_barrier_eV": {"r²SCAN": 1.1, "PBEsol": 1.06, "RPBE": 1.08}}}], "result": {"in the perfect crystal": {"migration_barrier_eV": {"r²SCAN": 0.2, "PBEsol": 0.3, "RPBE": 0.21}}, "along [-101]": {"migration_barrier_eV": {"r²SCAN": 1.1, "PBEsol": 1.06, "RPBE": 1.08}}, "along [1-21]": {"migration_barrier_eV": {"r²SCAN": 1.1, "PBEsol": 1.06, "RPBE": 1.08}}, "segregation_energy_eV_negative_if_bound": {"r²SCAN": -1.26, "PBEsol": -1.14, "RPBE": -1.19}, "easiest_top_over_the_lowest_state_in_the_perfect_crystal_eV": {"r²SCAN": -0.16, "PBEsol": -0.08, "RPBE": -0.11}, "easiest_direction_less_the_perfect_crystal_eV": {"r²SCAN": 0.89, "PBEsol": 0.76, "RPBE": 0.87}, "agreement": "The methods agree on the sign. In r²SCAN, PBEsol and RPBE the migration barrier is higher along the interface. They span 0.13 eV, or 15% of the largest.", "with_the_segregation_energy_counted": {"about": "That difference plus the segregation energy is the change in the activation energy of the flux that this defect carries, while it's dilute and in equilibrium with the perfect crystal. A strongly bound one soon fills its sites, and then gains less. Another defect may carry more.", "easiest_direction_less_the_perfect_crystal_eV": {"r²SCAN": -0.37, "PBEsol": -0.39, "RPBE": -0.32}, "agreement": "The methods agree on the sign. In r²SCAN, PBEsol and RPBE that flux has a lower activation energy along the interface. They span 0.07 eV, or 18% of the largest."}, "log10_rates": {"about": "The common logarithm of (kT/h) exp(−E/kT), per second, with that migration barrier as E. The prefactor is assumed, and entropies and correlation are left out, so it may be off by a few powers of ten. It's for a defect that is already there.", "at_100_C": {"easiest direction": {"r²SCAN": -2.0, "PBEsol": -1.4, "RPBE": -1.7, "spread": 0.6}, "perfect crystal": {"r²SCAN": 10.2, "PBEsol": 8.8, "RPBE": 10.1, "spread": 1.4}}, "at_400_C": {"easiest direction": {"r²SCAN": 4.9, "PBEsol": 5.2, "RPBE": 5.1, "spread": 0.3}, "perfect crystal": {"r²SCAN": 11.6, "PBEsol": 10.9, "RPBE": 11.6, "spread": 0.7}}}}, "structures": {"of": "H as an interstitial, at the interface, relaxed in r²SCAN", "cell_A": [[9.3964, 3.255, 0.0], [-7.5171, 6.51, 0.0], [-0.1639, 0.9145, 26.5371]], "interface_at_z_A": 13.27, "symbols": "Si Si Si Si Si Si Si Co Co Co Co Co Co Co Si Si Si Si Si Si Si N N N N N N N N N N N N Ta Ta Ta Ta Ta Ta Ta Ta Ta Ta Ta Ta Si Si Si Si Si Si Si Co Co Co Co Co Co Co Si Si Si Si Si Si Si Si Si Si Si Si Si Si Co Co Co Co Co Co Co Si Si Si Si Si Si Si Si Si Si Si Si Si Si Co Co Co Co Co Co Co Si Si Si Si Si Si Si Si Si Si Si Si Si Si Co Co Co Co Co Co Co Si Si Si Si Si Si Si Ta Ta Ta Ta Ta Ta Ta Ta Ta Ta Ta Ta N N N N N N N N N N N N Ta Ta Ta Ta Ta Ta Ta Ta Ta Ta Ta Ta N N N N N N N N N N N N Ta Ta Ta Ta Ta Ta Ta Ta Ta Ta Ta Ta H", "lowest_form_A": [[1.67, 10.32, 25.23], [-2.22, 3.85, 25.54], [-4.14, 7.26, 25.21], [1.7, 3.81, 25.21], [-0.37, 7.23, 25.24], [5.19, 3.73, 25.2], [3.33, 7.01, 25.23], [-0.28, 9.35, 25.7], [5.3, 6.03, 25.63], [-5.94, 5.94, 25.7], [-0.35, 2.76, 25.63], [-2.2, 6.02, 25.65], [3.42, 2.76, 26.13], [1.46, 6.03, 25.7], [7.32, 3.99, 0.1], [-3.95, 4.06, 0.1], [1.69, 0.74, 0.13], [-0.13, 4.01, 0.1], [-2.02, 7.27, 0.14], [3.58, 4.04, 0.13], [1.71, 7.27, 0.1], [3.73, 4.38, 21.62], [-0.01, 7.63, 21.68], [0.94, 4.9, 21.61], [1.87, 2.2, 21.62], [-2.83, 8.19, 21.63], [-1.88, 5.46, 21.58], [-0.97, 2.74, 21.58], [-4.71, 6.03, 21.6], [5.61, 6.57, 21.57], [6.53, 3.84, 21.6], [1.85, 9.8, 21.67], [2.8, 7.1, 21.67], [5.26, 4.99, 23.02], [1.55, 8.18, 23.33], [2.44, 5.46, 23.11], [3.42, 2.76, 23.17], [-1.25, 8.77, 23.11], [-0.32, 5.97, 23.08], [0.57, 3.22, 23.02], [-3.07, 6.56, 23.03], [-2.21, 3.84, 23.08], [8.09, 4.4, 23.07], [-5.94, 7.06, 23.11], [4.4, 7.66, 23.07], [-5.81, 5.1, 1.58], [-0.18, 1.84, 1.57], [-2.04, 5.11, 1.58], [3.59, 1.85, 1.79], [1.7, 5.11, 1.59], [-0.16, 8.37, 1.59], [5.46, 5.12, 1.57], [1.71, 7.28, 2.35], [7.34, 4.03, 2.34], [-3.92, 4.02, 2.34], [1.67, 0.75, 2.38], [-0.18, 4.01, 2.35], [-2.02, 7.26, 2.39], [3.58, 4.06, 2.38], [1.68, 9.44, 3.16], [-2.05, 2.94, 3.15], [-3.93, 6.18, 3.15], [1.7, 2.94, 3.16], [-0.15, 6.17, 3.16], [5.47, 2.95, 3.16], [3.59, 6.22, 3.15], [-3.93, 4.03, 4.66], [-5.82, 7.28, 4.68], [-0.18, 4.02, 4.67], [-2.05, 7.28, 4.69], [3.58, 4.03, 4.69], [1.7, 7.28, 4.67], [7.34, 4.03, 4.66], [3.58, 6.19, 5.44], [1.7, 9.45, 5.44], [-2.06, 2.95, 5.45], [-3.93, 6.2, 5.44], [1.7, 2.93, 5.44], [-0.17, 6.19, 5.45], [5.47, 2.95, 5.44], [3.59, 8.36, 6.17], [-0.18, 1.86, 6.21], [-2.05, 5.11, 6.23], [3.59, 1.86, 6.2], [1.71, 5.11, 6.21], [-0.18, 8.36, 6.22], [5.47, 5.12, 6.23], [-2.08, 2.96, 7.74], [-3.9, 6.22, 7.72], [1.69, 2.94, 7.73], [-0.18, 6.19, 7.75], [5.48, 2.96, 7.73], [3.58, 6.17, 7.73], [1.7, 9.45, 7.73], [5.46, 5.11, 8.56], [3.63, 8.34, 8.46], [-0.22, 1.87, 8.53], [-2.06, 5.12, 8.56], [3.61, 1.9, 8.51], [1.71, 5.09, 8.52], [-0.19, 8.36, 8.53], [-3.91, 4.02, 9.34], [-5.81, 7.28, 9.11], [-0.18, 4.04, 9.33], [-2.06, 7.29, 9.33], [3.57, 4.04, 9.34], [1.73, 7.28, 9.2], [7.32, 4.01, 9.32], [-0.21, 1.87, 10.78], [-2.05, 5.13, 10.81], [3.56, 1.87, 10.76], [1.71, 5.12, 10.77], [-0.19, 8.38, 10.77], [5.45, 5.11, 10.83], [3.64, 8.36, 10.71], [7.24, 3.92, 11.77], [-3.81, 3.96, 11.85], [-5.85, 7.29, 11.32], [-0.18, 4.11, 11.76], [-2.12, 7.26, 11.78], [3.52, 4.11, 11.8], [1.78, 7.33, 11.47], [-1.94, 2.78, 12.23], [-4.19, 6.2, 12.24], [1.71, 2.82, 12.23], [-0.05, 6.37, 12.06], [5.3, 2.94, 12.17], [3.62, 6.3, 12.17], [1.78, 9.52, 12.23], [5.32, 4.94, 14.14], [1.56, 8.11, 14.36], [2.46, 5.46, 14.32], [3.44, 2.79, 14.3], [-1.22, 8.68, 14.35], [-0.35, 5.98, 14.46], [0.55, 3.31, 14.41], [-3.12, 6.59, 14.46], [-2.22, 3.87, 14.44], [8.12, 4.36, 14.33], [-5.95, 7.12, 14.26], [4.39, 7.66, 14.34], [3.74, 4.38, 15.74], [0.0, 7.63, 15.87], [0.92, 4.91, 15.87], [1.86, 2.22, 15.79], [-2.82, 8.2, 15.84], [-1.91, 5.47, 15.91], [-0.98, 2.74, 15.85], [-4.72, 6.02, 15.82], [5.6, 6.56, 15.8], [6.56, 3.84, 15.77], [1.87, 9.79, 15.79], [2.81, 7.08, 15.81], [5.3, 4.92, 17.22], [1.56, 8.18, 17.28], [2.49, 5.47, 17.26], [3.43, 2.76, 17.25], [-1.27, 8.73, 17.27], [-0.32, 6.01, 17.31], [0.61, 3.29, 17.28], [-3.16, 6.56, 17.3], [-2.22, 3.83, 17.29], [8.12, 4.37, 17.26], [-5.97, 7.1, 17.25], [4.36, 7.64, 17.26], [3.74, 4.38, 18.7], [-0.01, 7.64, 18.74], [0.93, 4.92, 18.73], [1.87, 2.21, 18.72], [-2.84, 8.19, 18.73], [-1.9, 5.47, 18.74], [-0.96, 2.74, 18.72], [-4.73, 6.01, 18.72], [5.61, 6.55, 18.71], [6.55, 3.84, 18.7], [1.86, 9.8, 18.73], [2.8, 7.1, 18.73], [5.3, 4.92, 20.15], [1.55, 8.18, 20.23], [2.49, 5.47, 20.18], [3.43, 2.76, 20.18], [-1.27, 8.72, 20.19], [-0.32, 6.01, 20.19], [0.61, 3.29, 20.16], [-3.15, 6.56, 20.17], [-2.21, 3.84, 20.16], [8.12, 4.37, 20.17], [-5.97, 7.09, 20.18], [4.36, 7.64, 20.17], [-1.93, 5.47, 13.47]], "top_of_the_easiest_route_A": [[1.67, 10.32, 25.23], [-2.22, 3.85, 25.54], [-4.14, 7.26, 25.21], [1.7, 3.81, 25.21], [-0.37, 7.23, 25.24], [5.19, 3.73, 25.2], [3.33, 7.01, 25.23], [-0.28, 9.35, 25.7], [5.3, 6.03, 25.63], [-5.94, 5.94, 25.7], [-0.35, 2.76, 25.63], [-2.2, 6.02, 25.65], [3.42, 2.76, 26.13], [1.46, 6.03, 25.7], [7.32, 3.99, 0.1], [-3.95, 4.06, 0.1], [1.69, 0.74, 0.13], [-0.13, 4.01, 0.1], [-2.02, 7.27, 0.14], [3.58, 4.04, 0.13], [1.71, 7.27, 0.1], [3.73, 4.38, 21.62], [-0.01, 7.63, 21.68], [0.94, 4.9, 21.61], [1.87, 2.2, 21.62], [-2.83, 8.19, 21.63], [-1.88, 5.46, 21.58], [-0.97, 2.74, 21.58], [-4.71, 6.03, 21.6], [5.61, 6.57, 21.57], [6.53, 3.84, 21.6], [1.85, 9.8, 21.67], [2.8, 7.1, 21.67], [5.26, 4.99, 23.02], [1.55, 8.18, 23.33], [2.44, 5.46, 23.11], [3.42, 2.76, 23.17], [-1.25, 8.77, 23.11], [-0.32, 5.97, 23.08], [0.57, 3.22, 23.02], [-3.07, 6.56, 23.03], [-2.21, 3.84, 23.08], [8.09, 4.4, 23.07], [-5.94, 7.06, 23.11], [4.4, 7.66, 23.07], [-5.81, 5.1, 1.58], [-0.18, 1.85, 1.57], [-2.04, 5.11, 1.58], [3.58, 1.86, 1.79], [1.7, 5.11, 1.59], [-0.17, 8.37, 1.59], [5.46, 5.12, 1.57], [1.7, 7.28, 2.35], [7.34, 4.04, 2.34], [-3.92, 4.03, 2.34], [1.67, 0.75, 2.38], [-0.18, 4.02, 2.35], [-2.02, 7.26, 2.38], [3.58, 4.06, 2.38], [1.68, 9.44, 3.15], [-2.05, 2.94, 3.15], [-3.93, 6.19, 3.15], [1.7, 2.94, 3.15], [-0.15, 6.18, 3.16], [5.47, 2.95, 3.15], [3.59, 6.22, 3.15], [-3.93, 4.04, 4.66], [-5.82, 7.28, 4.68], [-0.18, 4.03, 4.67], [-2.05, 7.29, 4.69], [3.58, 4.03, 4.68], [1.7, 7.28, 4.67], [7.34, 4.04, 4.66], [3.58, 6.2, 5.43], [1.69, 9.46, 5.44], [-2.06, 2.96, 5.45], [-3.93, 6.21, 5.44], [1.7, 2.94, 5.44], [-0.18, 6.2, 5.45], [5.47, 2.96, 5.44], [3.58, 8.37, 6.17], [-0.18, 1.87, 6.2], [-2.05, 5.12, 6.23], [3.59, 1.87, 6.21], [1.7, 5.12, 6.2], [-0.18, 8.37, 6.22], [5.46, 5.12, 6.22], [-2.08, 2.98, 7.74], [-3.91, 6.23, 7.72], [1.69, 2.95, 7.73], [-0.18, 6.2, 7.74], [5.47, 2.98, 7.72], [3.58, 6.18, 7.72], [1.69, 9.46, 7.73], [5.46, 5.13, 8.55], [3.63, 8.35, 8.45], [-0.22, 1.89, 8.52], [-2.06, 5.14, 8.57], [3.62, 1.9, 8.52], [1.7, 5.11, 8.51], [-0.2, 8.37, 8.53], [-3.92, 4.03, 9.33], [-5.82, 7.29, 9.11], [-0.19, 4.06, 9.33], [-2.06, 7.3, 9.34], [3.58, 4.06, 9.31], [1.73, 7.3, 9.18], [7.32, 4.03, 9.3], [-0.23, 1.89, 10.75], [-2.08, 5.16, 10.83], [3.58, 1.88, 10.76], [1.7, 5.15, 10.75], [-0.2, 8.39, 10.77], [5.46, 5.13, 10.8], [3.63, 8.38, 10.69], [7.26, 3.93, 11.75], [-3.83, 3.97, 11.82], [-5.85, 7.32, 11.33], [-0.22, 4.14, 11.77], [-2.14, 7.25, 11.92], [3.55, 4.12, 11.76], [1.77, 7.34, 11.45], [-1.97, 2.78, 12.23], [-4.17, 6.16, 12.24], [1.7, 3.02, 12.15], [-0.05, 6.39, 12.08], [5.32, 2.96, 12.17], [3.61, 6.32, 12.16], [1.77, 9.51, 12.21], [5.33, 4.94, 14.13], [1.55, 8.1, 14.36], [2.46, 5.45, 14.31], [3.43, 2.79, 14.29], [-1.22, 8.68, 14.36], [-0.38, 5.97, 14.44], [0.55, 3.31, 14.41], [-3.1, 6.58, 14.46], [-2.21, 3.9, 14.42], [8.13, 4.36, 14.33], [-5.96, 7.08, 14.34], [4.4, 7.65, 14.34], [3.75, 4.38, 15.74], [-0.0, 7.62, 15.87], [0.92, 4.91, 15.87], [1.87, 2.22, 15.8], [-2.82, 8.2, 15.84], [-1.91, 5.48, 15.92], [-0.98, 2.74, 15.85], [-4.71, 6.01, 15.83], [5.61, 6.56, 15.79], [6.56, 3.84, 15.76], [1.86, 9.79, 15.8], [2.81, 7.07, 15.81], [5.3, 4.92, 17.22], [1.55, 8.17, 17.28], [2.49, 5.46, 17.26], [3.43, 2.76, 17.25], [-1.27, 8.73, 17.27], [-0.32, 6.01, 17.31], [0.61, 3.29, 17.28], [-3.16, 6.56, 17.3], [-2.22, 3.83, 17.28], [8.12, 4.38, 17.26], [-5.97, 7.09, 17.27], [4.36, 7.63, 17.26], [3.74, 4.38, 18.7], [-0.01, 7.64, 18.74], [0.93, 4.92, 18.73], [1.87, 2.21, 18.72], [-2.84, 8.19, 18.73], [-1.89, 5.46, 18.74], [-0.96, 2.74, 18.72], [-4.72, 6.01, 18.72], [5.61, 6.55, 18.7], [6.55, 3.84, 18.7], [1.86, 9.8, 18.73], [2.8, 7.09, 18.73], [5.3, 4.92, 20.15], [1.55, 8.18, 20.23], [2.49, 5.47, 20.18], [3.43, 2.76, 20.18], [-1.27, 8.72, 20.19], [-0.32, 6.01, 20.19], [0.61, 3.29, 20.16], [-3.15, 6.56, 20.17], [-2.21, 3.84, 20.16], [8.12, 4.37, 20.17], [-5.97, 7.09, 20.19], [4.36, 7.64, 20.17], [1.62, 1.41, 12.7]]}, "run_times": ["search for forms and paths on the learned potential PET-MAD (190 atoms): 5,920 s on 16 vCPUs (AMD EPYC).", "r²SCAN relaxations of forms, paths and saddles in the DFT code, 9 runs (97 to 190 atoms): 237 to 3,756 s each on 8 vCPUs (AMD EPYC, AMD EPYC 9755, Intel Xeon).", "r²SCAN relaxations of forms, paths and saddles in the DFT code, in which at least one calculation stopped for want of memory, 15 runs: 470 to 2,424 s each on 8 vCPUs (AMD EPYC, AMD EPYC 9755, Intel Xeon, Intel Xeon 6975P-C).", "r²SCAN relaxations of forms, paths and saddles in the DFT code, 15 runs (190 atoms): 402 to 2,730 s each on 16 vCPUs (AMD EPYC, AMD EPYC 9755, Intel Xeon, Intel Xeon 6975P-C).", "search for forms and paths on the learned potential PET-MAD, 8 runs (97 to 190 atoms): 4 to 2,621 s each on 8 vCPUs (AMD EPYC, Intel Xeon).", "r²SCAN single point, with a search for lower electronic states, in the DFT code, 9 runs (190 atoms): 69 to 80 s each on one H100.", "PBEsol stresses of the perfect crystal, for its lattice, in the DFT code (3 atoms): 6 s on 16 vCPUs (AMD EPYC).", "PBEsol single point, with a search for lower electronic states, in the DFT code, 2 runs (190 atoms): 37 s each on one H100.", "RPBE stresses of the perfect crystal, for its lattice, in the DFT code (3 atoms): 6 s on 16 vCPUs (AMD EPYC).", "RPBE single point, with a search for lower electronic states, in the DFT code, 2 runs (190 atoms): 35 to 36 s each on one H100.", "r²SCAN single point, with a search for lower electronic states, in the DFT code (189 atoms): 73 s on one H200.", "PBEsol single point, with a search for lower electronic states, in the DFT code (189 atoms): 31 s on one H200.", "RPBE single point, with a search for lower electronic states, in the DFT code (189 atoms): 32 s on one H200.", "r²SCAN single point, with a search for lower electronic states, in the DFT code, 3 runs (96 to 97 atoms): 340 to 692 s each on 8 vCPUs (AMD EPYC, Intel Xeon).", "PBEsol single point, with a search for lower electronic states, in the DFT code, 3 runs (96 to 97 atoms): 219 to 240 s each on 8 vCPUs (AMD EPYC, Intel Xeon).", "RPBE single point, with a search for lower electronic states, in the DFT code, 3 runs (96 to 97 atoms): 174 to 239 s each on 8 vCPUs (AMD EPYC, Intel Xeon)."]}